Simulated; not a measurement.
{"material": "C2/m In₂Ge₂O₇(010) on I-42d CuAlS₂(101)", "family": "junctions of semiconductors and insulators", "design": {"substrate": "CuAlS2", "film": "In2Ge2O7", "fit": 1}, "method": "One abrupt interface between two stoichiometric slabs in vacuum, at 0 K, with the film strained to the substrate. Indices are on the axes of each space group's standard setting. Each crystal was relaxed beforehand in r²SCAN+rVV10 in VASP. The learned potential PET-MAD ranked its faces and endings, and with D3 chose the arrangement, and but for magnetic metals and some other magnets set the film's thinning and inner displacements and each slab's far face, which DFT holds as they are. r²SCAN+rVV10 in our DFT code (PAW, 480 eV, dipole correction) relaxed up to 6 Å on each side of the interface, and the same atoms of each slab alone, for up to three pairs of endings. The values are those of the pair with the highest work of separation less the cost of its two cuts, which is the potential's less what the bare slabs gain in DFT. Band edges are those of the unstrained bulk crystals in HSE06, plus any spin–orbit shift from r²SCAN in VASP, lined up by the atoms' potentials in each slab's middle, and followed to the interface along any field there.", "check_against_measurements": {"summary": "The valence offsets were compared with published measurements on 103 pairs, whatever face was measured, and the conduction offsets on 40, many of them derived from measured gaps. They were 0.91 and 0.93 eV off (root mean square). Half of the valence offsets were within 0.38 eV, but 19 missed by over 1 eV, and the worst by 3.9 eV. Sorted afterwards, those with a face that is said to be made neutral by a partly filled plane, or with a warning of a field, did no better than predicting no change, and those with a gap of over 6 eV were about 1.2 eV off. The work and the dipole are unchecked. About a fifth of the library was added after this comparison: most of its magnets, ordered alloys and semimetals, every crystal of over 24 atoms, and those with Pr, Nd or a noble gas.", "properties": {"valence offset": {"bar": "missed, with a mean error in a change of 0.92 eV, against a bar of 0.35 and 1.76 for predicting no change", "least_change_taken_as_resolved": "0.95 eV"}, "conduction offset": {"bar": "missed, with a mean error in a change of 0.70 eV, against a bar of 0.35 and 1.42 for predicting no change", "least_change_taken_as_resolved": "0.95 eV"}}}, "known_limit": "Our DFT code often warns that a k-mesh, which is shifted off Γ, lacks the crystal's symmetry. For 107 bulk crystals with that warning, the HSE06 gaps were within 0.1 eV of VASP's. Its effect on the slabs is untested.", "warnings": ["Nothing tests how far the two crystals would react in time, or whether this interface could be grown. Other faces, endings or oxygen contents can give very different values."], "substrate": {"formula": "CuAlS2", "space_group": "I-42d", "lattice_lengths_A": [5.277, 5.277, 10.446], "face": "(101)", "cells_in_the_ending": 1, "outer_planes_before_relaxing": "S, Al at 0.6 Å, S at 1.1 Å, Al at 1.7 Å", "on_the_relaxed_bare_face": "each element's outermost atom lies at a depth of 0.0 Å for S, 1.2 Å for Al and 2.8 Å for Cu", "hse06_gap_eV": 3.14, "r2scan_rvv10_gap_without_spin_orbit_coupling_eV": 2.24, "spin_orbit_coupling_included": true, "bare_ionisation_energy_eV": 6.51, "bare_electron_affinity_eV": 3.37}, "film": {"formula": "In2Ge2O7", "space_group": "C2/m", "lattice_lengths_A": [6.693, 8.808, 4.938], "face": "(010)", "cells_in_the_ending": 1, "outer_planes_before_relaxing": "InO₂, Ge₂O₃ at 1.7 Å", "on_the_relaxed_bare_face": "each element's outermost atom lies at a depth of 0.0 Å for O, 0.2 Å for In and 1.5 Å for Ge", "note": "The lattice lengths are the unstrained crystal's, and the bare levels the strained film's.", "hse06_gap_eV": 3.88, "r2scan_rvv10_gap_without_spin_orbit_coupling_eV": 2.72, "spin_orbit_coupling_included": true, "bare_ionisation_energy_eV": 8.18, "bare_electron_affinity_eV": 4.3}, "fit": "2 cells of In₂Ge₂O₇(010) on 2 of CuAlS₂(101), with [100] along [11-1], in 61.8 Å² and 174 atoms; the film is strained by −0.3% and −4.1% in the plane and +3.1% along its normal", "values": {"valence_offset_eV": -2.24, "conduction_offset_eV": -1.5, "work_of_separation_J_per_m2": 1.12, "shortest_distance_across_A": 1.76, "interface_dipole_eV": -0.57, "alignment": "staggered (type II), with the lower conduction edge in In₂Ge₂O₇ and the higher valence edge in CuAlS₂"}, "standard_errors": {}, "definitions": {"valence_offset_eV": "The film's valence edge less the substrate's.", "conduction_offset_eV": "The film's conduction edge less the substrate's.", "work_of_separation_J_per_m2": "The energy to part the interface into two relaxed slabs, with the film still strained.", "shortest_distance_across_A": "The shortest distance between an atom of the substrate and one of the film.", "interface_dipole_eV": "How far joining raises the film's levels against the substrate's, from where a common vacuum level puts them."}, "search": ["the learned potential PET-MAD, with D3's dispersion, relaxed 32 placings of 2 pairs of endings, and has a work of separation of 1.11 J/m² for this one", "CuAlS₂ ends, before relaxing and in one cell of its face, in S, Al at 0.6 Å, S at 1.1 Å, Al at 1.7 Å", "In₂Ge₂O₇ ends, before relaxing and in one cell of its face, in InO₂, Ge₂O₃ at 1.7 Å"], "other_endings": ["in the same DFT with CuAlS₂ ending in Cu, S at 0.6 Å, Cu at 1.2 Å, S at 1.8 Å, which ranks 0.26 J/m² behind: valence offset −2.19 eV, conduction offset −1.45 eV, dipole −0.26 eV and work of separation 0.86 J/m², with a bare ionisation energy of 6.24 eV for CuAlS₂ and O–Cu nearest across (its joined cell's furthest atom, of Cu, moved 2.17 Å; less sure, for a rearranged joined cell)"], "bonding": "shortest distance across 1.76 Å (O–Al, the film's atom first); contacts within 1.17 times their covalent radii and 0.7 Å of both atoms' shortest: O–Al 3.2 per nm² at 1.76–1.81 Å, In–S 4.9 per nm² at 2.52–2.70 Å", "structure": {"cell_A": [[-2.639, 5.852, 0.0], [-7.916, -5.852, 0.0], [0.0, 0.0, 53.76]], "symbols": "Cu S Cu S Al S Al S Cu S Cu S Al S Al S Cu S Cu S Al S Al S Cu S Cu S Al S Al S Cu S Cu S Al S Al S Cu S Cu S Al S Al S Cu S Cu S Al S Al S Cu S Cu S Al S Al S In O O Ge Ge O O O O O In In O O Ge Ge O O O O O In In O O Ge Ge O O O O O In In O O Ge Ge O O O O O In In O O Ge Ge O O O O O In In O O Ge Ge O O O O O In In O O Ge Ge O O O O O In In O O Ge Ge O O O O O In In O O Ge Ge O O O O O In In O O Ge Ge O O O O O In", "substrate_atoms": 64, "positions_from_the_learned_potential_A": [[-8.01, -3.17, 7.17], [-9.57, -1.87, 6.56], [-8.24, -0.6, 7.8], [-3.85, 1.53, 8.1], [-2.55, 3.39, 8.5], [-6.53, -0.74, 9.22], [-7.92, -4.79, 9.8], [-1.33, 2.8, 10.36], [-7.92, -1.28, 10.96], [-3.99, 0.47, 11.55], [-2.64, 2.23, 12.14], [-6.6, -1.84, 12.76], [-2.64, 5.75, 13.32], [-1.28, 1.66, 13.91], [-7.92, -2.43, 14.5], [-9.24, -0.68, 15.06], [-2.64, 1.09, 15.68], [-6.63, -3.0, 16.26], [-2.64, 4.61, 16.85], [-1.32, 0.54, 17.47], [-7.92, -3.57, 18.03], [-9.2, -1.81, 18.62], [-7.9, -0.04, 19.19], [-4.0, 1.69, 19.8], [-2.64, 3.43, 20.37], [-6.5, -0.5, 20.88], [-8.0, -4.8, 21.39], [-9.11, -2.93, 22.06], [-7.91, -1.09, 22.48], [-3.62, 0.71, 23.43], [-2.26, 2.45, 24.0], [-6.67, -1.42, 24.26], [-5.37, 2.68, 7.17], [-4.29, -1.87, 6.56], [-2.96, -0.6, 7.8], [-6.49, -4.33, 8.1], [-5.19, -2.46, 8.5], [-1.25, -0.74, 9.22], [-5.29, 1.06, 9.8], [-6.61, 2.8, 10.36], [-2.64, -1.28, 10.96], [-9.27, 0.47, 11.55], [-5.28, -3.62, 12.14], [-3.96, 4.01, 12.76], [-5.28, -0.1, 13.32], [-6.56, 1.66, 13.91], [-5.28, 3.42, 14.5], [-3.96, -0.68, 15.06], [-7.92, 1.09, 15.68], [-3.99, 2.85, 16.26], [-5.28, -1.24, 16.85], [-6.6, 0.54, 17.47], [-5.28, 2.28, 18.03], [-3.92, -1.81, 18.62], [-2.67, -0.03, 19.2], [-6.56, -4.13, 19.76], [-5.18, -2.39, 20.51], [-1.41, -0.72, 20.91], [-5.17, 1.25, 21.82], [-4.1, -2.99, 22.48], [-2.7, -1.18, 22.74], [-9.37, 0.48, 23.26], [-5.77, -3.46, 24.09], [-3.79, 4.04, 24.2], [-4.84, 2.43, 46.97], [-9.1, -2.47, 47.13], [-4.58, 4.4, 47.2], [-1.4, -0.74, 45.66], [-1.74, 2.61, 45.65], [-1.84, 0.93, 46.03], [-10.23, -0.52, 45.41], [-3.48, 2.84, 45.38], [-2.15, -1.18, 44.12], [-8.88, -2.66, 44.18], [-4.89, 2.48, 43.77], [-3.56, -0.45, 42.74], [-7.65, -5.52, 42.46], [-3.46, 1.69, 42.48], [-2.68, 2.23, 40.99], [-0.51, -0.21, 40.99], [-2.94, 3.93, 40.99], [-8.84, -3.69, 41.0], [-2.26, -0.11, 40.99], [-3.42, 1.7, 39.49], [-7.68, -5.53, 39.49], [-3.57, -0.45, 39.27], [-4.89, 2.48, 38.18], [-9.01, -2.6, 37.96], [-2.1, -1.23, 37.96], [-1.36, -0.7, 36.45], [-1.83, 2.71, 36.45], [-1.62, 1.0, 36.45], [-10.16, -0.76, 36.46], [-3.58, 2.81, 36.45], [-2.1, -1.23, 34.94], [-9.0, -2.6, 34.95], [-4.89, 2.47, 34.72], [-3.57, -0.45, 33.64], [-7.69, -5.53, 33.41], [-3.42, 1.7, 33.42], [-2.68, 2.23, 31.91], [-0.51, -0.21, 31.91], [-2.94, 3.93, 31.91], [-8.84, -3.69, 31.91], [-2.26, -0.11, 31.91], [-3.38, 1.66, 30.4], [-7.62, -5.49, 30.44], [-3.54, -0.48, 30.19], [-4.84, 2.48, 29.2], [-8.98, -2.51, 28.75], [-1.84, -1.2, 29.08], [-1.43, -0.58, 27.47], [-1.86, 2.69, 27.3], [-1.1, 1.12, 27.52], [-2.31, 4.84, 27.14], [-3.57, 2.46, 27.44], [-2.71, -1.1, 26.45], [-1.41, 2.91, 25.52], [-5.06, 2.72, 25.95], [-8.8, -0.5, 46.97], [-5.14, 0.46, 47.13], [-8.53, 1.48, 47.2], [-5.36, -3.66, 45.66], [-5.7, -0.32, 45.65], [-5.79, -2.0, 46.03], [-6.27, 2.41, 45.41], [-7.44, -0.09, 45.38], [-6.11, -4.1, 44.12], [-4.93, 0.26, 44.18], [-8.85, -0.44, 43.77], [-7.52, -3.38, 42.74], [-3.69, -2.59, 42.46], [-7.41, -1.24, 42.48], [-6.64, -0.7, 40.99], [-4.46, -3.14, 40.99], [-6.9, 1.0, 40.99], [-4.88, -0.76, 41.0], [-6.22, -3.04, 40.99], [-7.38, -1.23, 39.49], [-3.73, -2.6, 39.49], [-7.53, -3.38, 39.27], [-8.85, -0.45, 38.18], [-5.05, 0.32, 37.96], [-6.06, -4.15, 37.96], [-5.32, -3.63, 36.45], [-5.78, -0.21, 36.45], [-5.58, -1.92, 36.45], [-6.2, 2.17, 36.46], [-7.54, -0.11, 36.45], [-6.06, -4.16, 34.94], [-5.05, 0.32, 34.95], [-8.85, -0.45, 34.72], [-7.53, -3.38, 33.64], [-3.73, -2.6, 33.41], [-7.38, -1.23, 33.42], [-6.64, -0.7, 31.91], [-4.46, -3.14, 31.91], [-6.9, 1.0, 31.91], [-4.88, -0.76, 31.91], [-6.22, -3.04, 31.91], [-7.42, -1.21, 30.41], [-3.72, -2.61, 30.41], [-7.6, -3.34, 30.18], [-8.88, -0.42, 29.08], [-5.0, 0.26, 28.83], [-6.29, -4.1, 28.69], [-5.37, -3.48, 27.36], [-5.77, -0.12, 27.29], [-5.67, -1.84, 26.95], [-6.31, 2.31, 27.67], [-7.57, -0.14, 27.42], [-5.67, -4.16, 25.7], [-5.36, 0.69, 25.81], [-8.71, -0.59, 25.68]], "relaxed_positions_A": [[-8.01, -3.17, 7.17], [-9.57, -1.87, 6.56], [-8.24, -0.6, 7.8], [-3.85, 1.53, 8.1], [-2.55, 3.39, 8.5], [-6.53, -0.74, 9.22], [-7.92, -4.79, 9.8], [-1.33, 2.8, 10.36], [-7.92, -1.28, 10.96], [-3.99, 0.47, 11.55], [-2.64, 2.23, 12.14], [-6.6, -1.84, 12.76], [-2.64, 5.75, 13.32], [-1.28, 1.66, 13.91], [-7.92, -2.43, 14.5], [-9.24, -0.68, 15.06], [-2.64, 1.09, 15.68], [-6.63, -3.0, 16.26], [-2.64, 4.61, 16.85], [-1.32, 0.54, 17.47], [-7.92, -3.57, 18.03], [-9.2, -1.81, 18.62], [-7.9, -0.04, 19.18], [-4.0, 1.69, 19.8], [-2.64, 3.44, 20.36], [-6.51, -0.5, 20.88], [-8.0, -4.8, 21.42], [-9.13, -2.93, 22.07], [-7.91, -1.1, 22.48], [-3.64, 0.71, 23.45], [-2.27, 2.44, 24.02], [-6.67, -1.42, 24.27], [-5.37, 2.68, 7.17], [-4.29, -1.87, 6.56], [-2.96, -0.6, 7.8], [-6.49, -4.33, 8.1], [-5.19, -2.46, 8.5], [-1.25, -0.74, 9.22], [-5.29, 1.06, 9.8], [-6.61, 2.8, 10.36], [-2.64, -1.28, 10.96], [-9.27, 0.47, 11.55], [-5.28, -3.62, 12.14], [-3.96, 4.01, 12.76], [-5.28, -0.1, 13.32], [-6.56, 1.66, 13.91], [-5.28, 3.42, 14.5], [-3.96, -0.68, 15.06], [-7.92, 1.09, 15.68], [-3.99, 2.85, 16.26], [-5.28, -1.24, 16.85], [-6.6, 0.54, 17.47], [-5.28, 2.28, 18.03], [-3.92, -1.81, 18.62], [-2.67, -0.03, 19.2], [-6.57, -4.14, 19.77], [-5.2, -2.4, 20.49], [-1.42, -0.71, 20.93], [-5.18, 1.25, 21.81], [-4.1, -2.99, 22.48], [-2.72, -1.17, 22.75], [-9.38, 0.48, 23.29], [-5.76, -3.46, 24.1], [-3.81, 4.05, 24.22], [-4.85, 2.43, 46.98], [-9.11, -2.47, 47.14], [-4.58, 4.4, 47.21], [-1.41, -0.74, 45.67], [-1.75, 2.6, 45.66], [-1.85, 0.92, 46.04], [-10.23, -0.52, 45.42], [-3.49, 2.83, 45.39], [-2.16, -1.18, 44.12], [-8.89, -2.67, 44.19], [-4.9, 2.48, 43.78], [-3.57, -0.46, 42.74], [-7.66, -5.52, 42.47], [-3.47, 1.68, 42.48], [-2.69, 2.22, 41.0], [-0.52, -0.22, 41.0], [-2.95, 3.93, 41.0], [-8.85, -3.69, 41.01], [-2.27, -0.12, 41.0], [-3.43, 1.69, 39.49], [-7.69, -5.53, 39.5], [-3.58, -0.46, 39.27], [-4.9, 2.47, 38.19], [-9.01, -2.61, 37.96], [-2.11, -1.23, 37.97], [-1.37, -0.7, 36.46], [-1.83, 2.71, 36.46], [-1.63, 1.0, 36.46], [-10.17, -0.76, 36.46], [-3.59, 2.81, 36.46], [-2.11, -1.23, 34.95], [-9.01, -2.61, 34.96], [-4.9, 2.47, 34.73], [-3.58, -0.45, 33.65], [-7.69, -5.53, 33.42], [-3.43, 1.7, 33.43], [-2.69, 2.22, 31.92], [-0.52, -0.22, 31.92], [-2.95, 3.93, 31.91], [-8.85, -3.69, 31.92], [-2.27, -0.12, 31.92], [-3.39, 1.66, 30.42], [-7.61, -5.49, 30.47], [-3.55, -0.49, 30.18], [-4.84, 2.47, 29.2], [-8.99, -2.51, 28.77], [-1.83, -1.2, 29.11], [-1.43, -0.59, 27.49], [-1.86, 2.68, 27.32], [-1.12, 1.11, 27.58], [-2.31, 4.86, 27.15], [-3.58, 2.48, 27.45], [-2.73, -1.1, 26.49], [-1.42, 2.9, 25.54], [-5.07, 2.72, 25.94], [-8.81, -0.5, 46.98], [-5.15, 0.45, 47.14], [-8.54, 1.47, 47.21], [-5.37, -3.67, 45.67], [-5.71, -0.32, 45.66], [-5.8, -2.0, 46.04], [-6.28, 2.41, 45.42], [-7.45, -0.09, 45.39], [-6.12, -4.11, 44.12], [-4.94, 0.26, 44.19], [-8.86, -0.45, 43.78], [-7.53, -3.38, 42.74], [-3.7, -2.59, 42.47], [-7.42, -1.24, 42.48], [-6.65, -0.7, 41.0], [-4.47, -3.14, 41.0], [-6.91, 1.0, 41.0], [-4.89, -0.76, 41.01], [-6.23, -3.04, 41.0], [-7.39, -1.23, 39.49], [-3.74, -2.61, 39.5], [-7.54, -3.38, 39.27], [-8.86, -0.45, 38.19], [-5.06, 0.32, 37.96], [-6.07, -4.16, 37.97], [-5.33, -3.63, 36.46], [-5.79, -0.22, 36.46], [-5.59, -1.93, 36.46], [-6.21, 2.16, 36.46], [-7.55, -0.12, 36.46], [-6.07, -4.16, 34.95], [-5.05, 0.32, 34.96], [-8.86, -0.46, 34.73], [-7.54, -3.38, 33.65], [-3.74, -2.61, 33.42], [-7.39, -1.23, 33.43], [-6.65, -0.7, 31.92], [-4.47, -3.14, 31.92], [-6.91, 1.0, 31.91], [-4.89, -0.76, 31.92], [-6.23, -3.04, 31.92], [-7.44, -1.21, 30.43], [-3.72, -2.61, 30.43], [-7.61, -3.34, 30.18], [-8.9, -0.42, 29.08], [-5.02, 0.25, 28.85], [-6.28, -4.1, 28.72], [-5.37, -3.5, 27.37], [-5.77, -0.14, 27.31], [-5.74, -1.86, 27.01], [-6.31, 2.34, 27.68], [-7.59, -0.12, 27.43], [-5.66, -4.16, 25.71], [-5.34, 0.68, 25.85], [-8.7, -0.6, 25.67]], "largest_force_eV_per_A": 0.078}, "run_times": ["structure search with the learned potential PET-MAD and D3 (174 atoms): 606 s on 16 vCPUs (AMD EPYC).", "r²SCAN+rVV10 potentials and edges of a bulk crystal in our DFT code, 2 runs (8 to 11 atoms): 6 s each on 16 vCPUs (AMD EPYC).", "HSE06 band edges of a bulk crystal in our DFT code, 2 runs (8 to 11 atoms): 14 to 15 s each on 16 vCPUs (AMD EPYC, Intel Xeon).", "r²SCAN+rVV10 relaxation of a slab in our DFT code, 5 runs (64 to 174 atoms): 80 to 1,214 s each on 16 vCPUs (AMD EPYC, Intel Xeon).", "r²SCAN+rVV10 single point of a slab in our DFT code, 5 runs (64 to 174 atoms): 27 to 276 s each on 16 vCPUs (AMD EPYC, Intel Xeon)."]}